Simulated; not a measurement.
{"material": "amorphous As₃₂Ge₂₂Se₃₈.₂Te₇.₈", "family": "chalcogenide glasses", "design": {"Ge": 22, "As": 32, "Sb": 0, "Si": 0, "Ga": 0, "chalcogens": {"Se": 83, "Te": 17}}, "nominal_atomic_percent": {"As": 32, "Ge": 22, "Se": 38.18, "Te": 7.82}, "method": "One small cell of this glass, which a learned potential quenched from the melt. r²SCAN-D3 in the DFT code relaxed the atoms without spin, in a cell whose volume the potential had set, and HSE06 was run on the result. A gap lies between a cell's highest filled and lowest empty levels at Γ. The gap without tail states leaves about four orbitals per hundred atoms out of each band. The formation energy is from the elements' crystals, with no correction. The quench is many orders of magnitude faster than any real melt's, and the glass has no hydrogen or pores, so a deposited film may be denser or lighter. This composition may crystallise or unmix when it is really melted. In tests r²SCAN-D3 lowered the potential's resting cells by 20 to 75 meV/atom, so the potential's structures are approximate.", "check_against_measurements": "None of these values has been checked against measurements.", "atoms_in_the_cell": {"As": 26, "Ge": 18, "Se": 31, "Te": 6}, "shows_crystalline_order": false, "formation_energy_ev_per_atom": -0.042, "r2scan_gap_ev": 0.958, "r2scan_gap_without_tail_states_ev": 1.4, "hse06_gap_ev": 1.312, "hse06_gap_without_tail_states_ev": 1.821, "relaxation": {"converged": true, "steps": 41, "energy_change_ev": -2.779, "largest_force_left_ev_per_angstrom": 0.06}, "structure_from_the_learned_potential": {"cubic_cell_side_angstrom": 13.408, "positions_angstrom": {"As": [[3.907, 10.196, 9.499], [0.146, 10.201, 2.634], [8.779, 11.232, 2.242], [11.626, 13.28, 10.071], [9.471, 0.792, 9.223], [4.378, 6.369, 11.34], [11.793, 11.256, 8.607], [4.358, 5.138, 0.131], [0.438, 6.156, 10.778], [11.197, 11.953, 6.264], [5.321, 1.358, 0.944], [2.319, 10.266, 1.427], [9.717, 0.514, 6.745], [6.51, 0.511, 2.932], [2.271, 7.685, 11.466], [7.597, 12.866, 5.971], [9.551, 10.54, 9.271], [10.762, 6.935, 5.939], [8.723, 3.967, 6.801], [4.511, 1.206, 4.255], [10.148, 2.607, 5.273], [1.394, 3.822, 11.2], [10.932, 2.561, 13.248], [6.572, 2.896, 6.152], [2.204, 11.666, 8.371], [3.874, 2.747, 2.389]], "Ge": [[8.887, 7.325, 11.355], [7.942, 10.889, 7.378], [2.057, 7.985, 0.526], [7.208, 2.808, 0.39], [1.962, 1.23, 1.971], [5.758, 13.306, 7.624], [12.236, 5.431, 4.671], [12.542, 3.477, 1.502], [4.89, 8.157, 5.436], [8.824, 9.376, 3.896], [4.974, 4.799, 6.184], [8.773, 9.297, 0.684], [0.161, 6.739, 1.821], [2.016, 11.496, 12.734], [1.01, 11.519, 4.606], [2.096, 4.443, 8.263], [11.867, 10.902, 12.999], [8.868, 3.995, 10.891]], "Se": [[0.926, 6.347, 4.123], [6.094, 11.371, 9.075], [1.032, 4.671, 0.774], [7.474, 9.023, 5.927], [11.168, 5.193, 2.527], [10.303, 4.819, 12.599], [5.246, 6.006, 4.174], [12.259, 3.481, 6.068], [12.368, 12.02, 1.655], [4.094, 7.134, 1.42], [7.381, 2.253, 11.523], [0.932, 6.495, 8.434], [3.42, 13.341, 7.149], [0.699, 2.766, 9.143], [7.404, 9.133, 12.187], [11.019, 8.714, 0.075], [4.126, 11.215, 11.657], [6.722, 5.107, 0.698], [13.157, 13.217, 5.731], [2.806, 3.797, 6.122], [6.121, 2.122, 8.395], [3.693, 4.264, 10.182], [10.347, 12.415, 11.971], [7.503, 5.74, 10.087], [8.077, 7.706, 2.344], [11.084, 8.8, 4.471], [9.228, 2.105, 1.49], [10.4, 3.02, 9.344], [0.261, 10.459, 11.491], [2.876, 12.826, 3.369], [13.361, 1.916, 3.065]], "Te": [[1.931, 9.889, 6.42], [1.586, 0.667, 12.857], [5.039, 6.827, 7.769], [8.575, 5.791, 4.97], [6.204, 11.359, 2.437], [10.293, 8.081, 9.18]]}}, "structure_relaxed_by_dft": {"cubic_cell_side_angstrom": 13.408, "positions_angstrom": {"As": [[4.287, 10.378, 9.49], [0.127, 10.302, 2.715], [8.563, 11.405, 2.118], [11.688, 13.223, 10.22], [9.667, 0.959, 9.325], [4.304, 6.485, 11.235], [12.006, 11.34, 8.592], [4.397, 5.329, 0.084], [0.378, 5.803, 11.036], [11.617, 12.196, 6.3], [5.087, 1.393, 0.836], [2.302, 10.168, 1.491], [10.135, 0.715, 6.849], [6.203, 0.635, 2.905], [2.066, 7.545, 11.519], [8.332, 12.926, 5.648], [9.916, 10.201, 9.187], [10.592, 7.184, 6.009], [8.651, 4.013, 6.78], [4.088, 1.19, 4.136], [10.26, 2.686, 5.312], [1.683, 3.69, 11.392], [10.669, 2.522, 13.357], [6.528, 2.987, 6.012], [3.145, 12.261, 8.365], [3.62, 2.83, 2.237]], "Ge": [[9.081, 7.222, 11.468], [8.55, 10.822, 7.088], [1.947, 7.851, 0.634], [7.018, 2.805, 0.27], [1.706, 1.332, 1.783], [6.431, 13.161, 7.216], [12.089, 5.616, 4.789], [12.225, 3.504, 1.63], [3.917, 7.726, 4.871], [8.631, 9.492, 3.743], [4.87, 4.825, 6.128], [8.527, 9.395, 0.624], [13.263, 6.917, 1.827], [1.883, 11.336, 12.814], [1.466, 11.362, 4.692], [2.034, 4.283, 8.345], [11.712, 10.903, 13.134], [8.846, 4.04, 10.881]], "Se": [[0.782, 6.508, 4.155], [7.211, 11.75, 8.943], [0.606, 4.767, 0.716], [7.154, 9.494, 5.61], [10.756, 4.876, 2.932], [10.074, 4.861, 12.767], [4.882, 5.71, 3.942], [12.199, 3.73, 6.302], [12.295, 12.087, 1.701], [4.26, 7.44, 1.168], [7.429, 2.193, 11.417], [0.667, 6.162, 8.606], [4.466, 12.134, 6.304], [1.057, 2.421, 9.442], [7.495, 9.108, 11.925], [10.836, 8.788, 0.369], [3.991, 10.709, 11.87], [6.759, 5.157, 0.482], [0.305, 13.224, 5.906], [2.812, 3.554, 6.273], [6.123, 1.928, 8.115], [3.777, 4.352, 10.178], [10.185, 12.222, 11.856], [7.696, 5.826, 9.902], [7.735, 7.843, 2.265], [10.867, 8.887, 4.317], [8.902, 2.063, 1.557], [10.649, 3.11, 9.594], [0.062, 10.339, 11.628], [2.705, 12.881, 3.041], [13.204, 1.878, 3.074]], "Te": [[2.011, 9.93, 8.312], [1.468, 0.529, 12.72], [4.541, 7.035, 7.401], [8.351, 6.036, 5.198], [5.965, 11.517, 2.293], [10.995, 7.974, 9.637]]}}, "run_times": ["a learned potential's quench at 0.5 K/ps in LAMMPS, 4 melts to a run, 4 runs (399 to 401 atoms): 4,520 to 7,712 s each on 4 vCPUs (AMD EPYC, Intel Xeon).", "a learned potential's quench of 6 small cells in LAMMPS (81 atoms): 236 s on 4 vCPUs (AMD EPYC).", "r²SCAN-D3 relaxation, 6 runs (81 to 82 atoms): 209 to 1,228 s each on 16 vCPUs (AMD EPYC, Intel Xeon).", "r²SCAN-D3 single point, 6 runs (81 to 82 atoms): 9 to 51 s each on 16 vCPUs (AMD EPYC, Intel Xeon).", "HSE06 single point, 6 runs (81 to 82 atoms): 29 to 88 s each on 16 vCPUs (AMD EPYC, Intel Xeon)."]}